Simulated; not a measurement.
{"property": "ideal shear strength", "host": "Si", "host_structure": "diamond-cubic", "load": "shear on (1 1 1) along [1 1 -2]", "guest": "N on 1 of 16 Si sites", "cell": "Si15N", "series": ["The ideal strength of diamond-cubic Si in shear on (1 1 1) along [1 1 -2], with a guest on 1 of 16 Si sites", "The ideal strength of diamond-cubic Si in shear on (1 1 1) along [1 1 -2], by its share of N on Si sites"], "definition": "The crystal's (1 1 1) planes, whose normal is z, are sheared evenly towards [1 1 -2], which is x, with its atoms and the other five stresses relaxed. The guests form an ordered, neutral superlattice, whether or not so much would dissolve. Its planes of guests can set the peak, so a random solution's strength may be quite different. The ideal strength is the first peak of the true stress against the engineering strain, along a path that keeps the cell's periodicity and the symmetry that the load leaves. It is an upper bound for a crystal with no defects, and real ones usually fail far below it. But where a guest's first peak comes at under 65% of the strain of the pure host's, its path is followed on, and a clearly higher peak is given in its place, unless the cell keeps a strain of over 5% along the load, or a change in energy of over 0.2 eV, once it's unloaded from there.", "method": "r²SCAN, PBEsol and RPBE each relaxed the crystal and followed its own path, in VASP 6.6.1 (a patched build), in a cell of 16 atoms with 216 k-points and Gaussian smearing of 0.1 eV. All values are from plane waves to 600 eV and the PAW datasets Si and N_GW_new. Stresses were corrected for the basis's Pulay stress. An optimiser of ours relaxed whatever the load's symmetry leaves free, until what was left should change the stress by about 1% or 0.02 GPa, though a point, even the peak, can be some 6% high where the crystal is about to give way. The highest point was then nudged, within that symmetry, and relaxed again more tightly. A fall of under 2% or 0.1 GPa isn't counted as a peak. The peak is the highest calculated point, so its strain can be off by half a step, and its stress can be about 2% low. HSE06 is a single point at r²SCAN's peak, on 16 k-points. Its stress is the slope of its energy along that path, with r²SCAN's change to the finer mesh added, so it only estimates its own peak. The runs had no spin, and at the highest stress a start from parallel moments found no lower state. With no load, the cell was also relaxed from a shake, which found nothing over 0.015 eV lower. It was then relaxed with each unlike bond of the guest pulled open by 1 Å, and with two open, which led to a form that is 0.06 eV lower, and was kept. The pure host's path, on its own usual k-mesh, was tested near its highest stress, and further back if it was unstable there. The test took the phonons by finite displacements (Phonopy), at the 16 wavevectors of a supercell of 32 atoms with 64 k-points, and long waves in every direction from the elastic constants under that stress. It misses instabilities at other wavevectors, and any that has healed by that strain. Wavevectors are in the conventional cell's reciprocal vectors. Gaps are those on the k-mesh. There is no spin–orbit coupling, zero-point motion or temperature.", "known_errors": "Values of this sort haven't been checked against measurements. In a sample of cases, a finer k-mesh with less smearing moved most peaks by under 1%, but several metals' by up to 7%. Where a curve pauses, the mesh can also decide whether that pause counts as the first peak, and so change the value severalfold. Single points in a second code, our DFT code, on the same structures gave most peak stresses within 2%, and all over 1 GPa within 6%. Where PBEsol's peak was estimated in the same way as HSE06's, as a test, it missed that functional's own by 1% at the median, but by over 10% in a few cases. With free carriers the first slope is less certain than the peak. On the finer mesh with less smearing it rose by 6% with B in Si, though it didn't move with Si in AlN.", "doubts": ["Some of these results are doubtful; see the notes after them."], "peak_stress_GPa": {"r2SCAN": 5.86, "RPBE": 4.85, "HSE06": 5.89}, "strain_at_the_peak_percent": {"r2SCAN": 34.1, "PBEsol": 29.3, "RPBE": 30.2}, "how_the_path_ends": {"r2SCAN": "The stress has a first peak of 5.32 GPa at a strain of 16.2%, where the guest probably rearranges, and then climbs higher. The stress passes through a smooth peak. Unloaded from the later peak, the cell returns to its unstrained shape and energy.", "PBEsol": "The stress has a first peak of 3.41 GPa at a strain of 11.4%, where the guest probably rearranges, and then climbs higher. The stress passes through a smooth peak. Unloaded from the later peak, the cell is left with a strain of 3.8% along the load, and lies 0.12 eV above its start.", "RPBE": "The stress has a first peak of 3.96 GPa at a strain of 12.2%, where the guest probably rearranges, and then climbs higher. The stress passes through a smooth peak. Unloaded from the later peak, the cell returns to its unstrained shape and energy."}, "earlier_instability": "Whether a distortion that the path forbids sets in earlier wasn't tested. In r²SCAN, in the pure host, no tested phonon or long wave is clearly unstable at a strain of 28.0%, where the stress is 98% of its highest.", "pure_host_peak_stress_on_the_same_k_points_GPa": {"r2SCAN": 9.46, "PBEsol": 6.7, "RPBE": 7.8}, "change_from_the_pure_host_percent": {"r2SCAN": -38.0, "PBEsol": -41.3, "RPBE": -37.9}, "agreement_on_the_change": "The methods agree on the sign. They span 3.4 percentage points, or 9% of their mean size.", "unstrained_crystal": {"space_group": "R3m (160)", "conventional_cell_to_which_the_indices_refer_as_a_mean_over_the_supercell": {"r2SCAN": {"a_ang": 5.347, "alpha": 88.57, "beta": 88.57, "gamma": 88.57}, "PBEsol": {"a_ang": 5.332, "alpha": 88.73, "beta": 88.73, "gamma": 88.73}, "RPBE": {"a_ang": 5.406, "alpha": 88.54, "beta": 88.54, "gamma": 88.54}}, "volume_that_the_guest_adds_good_to_about_1_r2SCAN_ang3": -16.5, "structure_r2SCAN": {"cell_ang": [[-2.155, 3.733, 6.326], [0.0, -7.467, 0.0], [6.466, -3.733, 0.0]], "atoms_ang": ["Si 0.000 0.000 2.827", "Si 2.240 0.000 3.221", "Si 2.469 0.000 5.569", "Si -1.120 -1.940 3.221", "Si -1.235 -2.139 5.569", "Si 3.226 -5.588 -0.043", "Si 3.228 -5.590 2.299", "Si -1.120 1.940 3.221", "Si -1.235 2.139 5.569", "Si 3.226 -1.879 -0.043", "Si 3.228 -1.876 2.299", "Si 0.014 -3.733 -0.043", "Si 0.011 -3.733 2.299", "Si 2.155 -3.733 3.165", "Si 2.155 -3.733 5.514", "N 0.000 0.000 -0.360"]}}, "path_r2SCAN": {"columns": ["strain_percent", "stress_GPa", "energy_meV_per_atom", "volume_change_percent", "strain_along_z_percent", "the_Si–Si_bond_that_stretches_most_ang", "gap_eV"], "rows": ["0.0 | 0.0 | 0.0 | 0.0 | 0.0 | 2.342 | 0.0", "1.4 | 0.66 | 0.6 | 0.0 | 0.0 | 2.343 | 0.0", "3.5 | 1.58 | 3.4 | 0.0 | 0.0 | 2.344 | 0.0", "7.0 | 2.96 | 13.0 | -0.1 | 0.1 | 2.348 | 0.0", "10.5 | 4.1 | 28.0 | -0.2 | 0.1 | 2.355 | 0.0", "12.2 | 4.58 | 37.2 | -0.3 | 0.1 | 2.359 | 0.0", "14.0 | 4.99 | 47.4 | -0.5 | 0.1 | 2.363 | 0.0", "15.8 | 5.31 | 58.4 | -0.6 | 0.0 | 2.367 | 0.0", "16.2 | 5.32 | 61.4 | -0.7 | 0.0 | 2.371 | 0.0", "16.6 | 3.65 | 51.8 | -1.8 | -1.3 | 2.443 | 0.0", "20.1 | 4.38 | 68.9 | -2.1 | -1.4 | 2.455 | 0.0", "23.6 | 4.98 | 88.9 | -2.6 | -1.5 | 2.467 | 0.0", "27.1 | 5.48 | 111.3 | -3.1 | -1.7 | 2.479 | 0.0", "30.6 | 5.82 | 135.6 | -3.7 | -2.0 | 2.493 | 0.0", "34.1 | 5.86 | 160.6 | -4.4 | -2.3 | 2.507 | 0.0", "37.6 | 5.7 | 185.1 | -5.2 | -2.7 | 2.519 | 0.0"]}, "path_RPBE_strain_percent_and_stress_GPa": "0.0 0.0; 1.4 0.6; 3.5 1.42; 7.0 2.65; 8.8 3.17; 10.5 3.63; 12.2 3.96; 12.7 2.41; 16.2 3.18; 19.7 3.81; 23.2 4.29; 26.7 4.67; 30.2 4.85; 33.7 4.76; 37.2 4.4", "at_the_highest_stress_r2SCAN": {"space_group": "Cm (8)", "stresses_xx_yy_zz_yz_xz_xy_GPa_tension_positive": [0.02, 0.01, 0.01, 0.0, 5.86, 0.0], "bonds_in_the_cell_with_their_lengths_unstrained_and_here_ang": ["1 Si–Si: 2.34 to 2.51", "2 Si–Si: 2.43 to 2.57", "2 Si–Si: 2.36 to 2.47", "1 Si–Si: 2.30 to 2.37", "1 Si–Si: 2.31 to 2.38", "2 Si–Si: 2.34 to 2.41", "2 Si–Si: 2.31 to 2.37", "9 more sets", "1 Si–Si: 2.36 to 2.31", "1 Si–N: 1.88 to 1.81", "2 Si–N: 1.88 to 1.79"], "new_neighbours_ang": ["1 Si–Si: 2.44"], "structure": {"cell_ang": [[0.15, 3.919, 6.182], [0.0, -7.838, 0.0], [6.026, -3.919, 0.0]], "atoms_ang": ["Si 1.007 0.000 3.469", "Si 3.306 0.000 3.338", "Si 4.005 0.000 5.540", "Si 0.156 -2.109 3.003", "Si 0.589 -2.410 5.420", "Si 2.836 -5.968 0.081", "Si 3.950 -5.921 2.216", "Si 0.156 2.109 3.003", "Si 0.589 2.410 5.420", "Si 2.836 -1.870 0.081", "Si 3.950 -1.917 2.216", "Si 0.058 -3.919 -0.413", "Si 1.084 -3.919 1.874", "Si 3.145 -3.919 3.057", "Si 3.918 -3.919 5.257", "N -0.402 0.000 -0.284"]}}, "gaps_there_on_HSE06's_mesh_eV": {"HSE06": 0.0, "r2SCAN": 0.0}, "notes_on_the_results": {"doubts": ["In r²SCAN the structure changes abruptly, or the stress dips, just past 16.2% strain and 5.32 GPa, so its highest stress may be another form's.", "In PBEsol the structure changes abruptly, or the stress dips, just past 11.4% strain and 3.41 GPa, so its highest stress may be another form's.", "In RPBE the structure changes abruptly, or the stress dips, just past 12.2% strain and 3.96 GPa, so its highest stress may be another form's.", "The guest's cell distorts with no load, and only one of that distortion's orientations to the load was followed."]}, "run_times": ["r²SCAN relaxation of the crystal, in VASP, 2 runs (2 atoms): 11 to 70 s each on 16 vCPUs (AMD EPYC).", "r²SCAN relaxations of the crystal with its guest, in VASP (16 atoms): 814 s on 32 vCPUs (AMD EPYC).", "r²SCAN relaxation of the crystal, in VASP, 4 runs (16 atoms): 1,451 to 4,718 s each on 32 vCPUs (AMD EPYC, Intel Xeon).", "r²SCAN relaxations along the path, in VASP, 8 runs (16 atoms): 438 to 1,873 s each on 32 vCPUs (AMD EPYC, Intel Xeon).", "r²SCAN relaxations along the path, in VASP, 3 runs (2 atoms): 659 to 1,257 s each on 16 vCPUs (AMD EPYC).", "r²SCAN phonons and stiffness of the unstrained crystal, in VASP (32 atoms): 748 s on 32 vCPUs (AMD EPYC).", "r²SCAN phonons and stiffness of the strained crystal, in VASP (32 atoms): 950 s on 32 vCPUs (AMD EPYC).", "r²SCAN single point at the peak, and a trial of moments, in VASP (16 atoms): 389 s on 32 vCPUs (AMD EPYC).", "HSE06 single point at the peak, in VASP (16 atoms): 386 s on 32 vCPUs (AMD EPYC).", "r²SCAN single point at the peak, in VASP (16 atoms): 33 s on 32 vCPUs (Intel Xeon).", "PBEsol relaxation of the crystal, in VASP, 2 runs (16 atoms): 246 to 569 s each on 32 vCPUs (AMD EPYC).", "PBEsol relaxations along the path, in VASP, 9 runs (16 atoms): 184 to 1,746 s each on 32 vCPUs (AMD EPYC).", "PBEsol relaxation of the crystal, in VASP (2 atoms): 8 s on 16 vCPUs (AMD EPYC).", "PBEsol relaxations along the path, in VASP (2 atoms): 208 s on 16 vCPUs (AMD EPYC).", "RPBE relaxation of the crystal, in VASP, 2 runs (16 atoms): 202 to 1,064 s each on 32 vCPUs (AMD EPYC).", "RPBE relaxations along the path, in VASP, 7 runs (16 atoms): 146 to 1,485 s each on 32 vCPUs (AMD EPYC, Intel Xeon).", "RPBE relaxation of the crystal, in VASP (2 atoms): 9 s on 16 vCPUs (AMD EPYC).", "RPBE relaxations along the path, in VASP (2 atoms): 209 s on 16 vCPUs (AMD EPYC)."]}